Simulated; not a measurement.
{"formula": "Fr4RbP4", "space_group": "Cm", "property": "effective masses", "method": {"name": "r²SCAN+rVV10 without spin–orbit coupling or phonons, as the bare bands' conductivity masses, averaged over each edge's carriers at 300 K", "program": "The DFT code and BoltzTraP2 26.3.1", "known_error": "We have no test on magnets, whose masses depend strongly on the functional."}, "notes": ["A carrier's mass is the harmonic mean over directions.", "The distance to the next band is the least at one k-point, among the states within 0.1 eV of the edge.", "Spin–orbit coupling on its heavy atoms can change the masses markedly.", "The moments are held in their order, which a real crystal may have lost at 300 K. Another order, even of nearly the same energy, can halve or double a heavy mass.", "The remaining notes are on the crystal's structure and ground state.", "Nearly all the compounds of Fr from which the hull is built are copies of like elements' compounds, so a missing competing phase is likelier than usual.", "r²SCAN+rVV10 can choose the wrong magnetic order, or give one to a crystal that really has none."], "caution": "Some of these results are doubtful; see the notes after them.", "structure": {"cell": {"a": 12.26, "b": 5.627, "c": 10.693, "beta": 116.76}, "sites": [["Fr", "2a", 0, 0, 0], ["Fr", "2a", 0.1057, 0, 0.408], ["Fr", "2a", 0.2449, 0, 0.8373], ["Fr", "2a", 0.4848, 0, 0.6632], ["Rb", "2a", 0.3562, 0, 0.2554], ["P", "2a", 0.658, 0, 0.2262], ["P", "2a", 0.7174, 0, 0.0614], ["P", "2a", 0.7738, 0, 0.6133], ["P", "2a", 0.8192, 0, 0.4377]], "relaxed_in": "r²SCAN+rVV10", "starting_structure": "a guess, made by putting other elements into another crystal's structure, with its cell estimated from like compounds, by learned potentials and a fit to DFT's volumes"}, "values": {"electron_mass_mₑ": 0.77, "electron_masses_by_direction_mₑ": {"at 5° from c": 0.32, "along b": 2.1, "at 5° from the normal to the bc plane": 3.8}, "electron_density_of_states_mass_mₑ": 1.3, "effective_density_of_conduction_states_at_300_K_per_cm3": 3.5e+19, "distance_to_the_next_conduction_band_of_its_spin_eV": 0.48, "hole_mass_mₑ": 1.6, "hole_masses_by_direction_mₑ": {"at 2° from c": 0.65, "along b": 2.9, "at 2° from the normal to the bc plane": 42}, "hole_density_of_states_mass_mₑ": 3.5, "effective_density_of_valence_states_at_300_K_per_cm3": 1.6e+20, "distance_to_the_next_valence_band_of_its_spin_eV": 0.53}, "ground_state": {"method": "r²SCAN+rVV10", "program": "dft", "energy_above_hull_meV_per_atom": 7, "magnetic_order": "antiferromagnetic"}, "notes_on_the_results": {"notes": ["The gap of these bands, 0.14 eV, is well under HSE06's, 0.49, so their edges may be other states than the real ones, or have other shapes.", "The magnetic cell is twice as large as the crystal's primitive cell. That folds the bands, so the next band can be the same one, brought from another wavevector.", "The remaining notes are on the crystal's structure and ground state.", "In r²SCAN+rVV10, a gap as narrow as this crystal's is often half the real one, or less."]}, "run_times": {"this_property": ["r²SCAN+rVV10 single point with band energies, 6 runs (18 atoms, 144 k-points, spin-polarised): from 7.2 min (bands at 50 k-points) to 25 min (bands at 266 k-points) on 16 vCPUs (Intel Xeon), summing to 87 min.", "BoltzTraP2, band interpolation and Boltzmann transport (18 atoms, 8 bands, 646 irreducible k-points): 22 s on 4 vCPUs (AMD EPYC).", "Together these used 23 vCPU-hours."]}}